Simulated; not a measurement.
{"reaction": "In(C2H5)2F + Zn(C2H5)2 → In(C2H5)3 + Zn(C2H5)F", "what": "Exchange of ligands in the gas: F on In changes places with C2H5 on the Zn of Zn(C2H5)2.", "about": "One reaction of two uncharged molecules in the gas. The first is a precursor for atomic layer or chemical vapour deposition, a fragment of one or the product of its earlier exchanges, and the other a co-reactant, etchant, by-product or radical that it may meet. Such reactions run where doses overlap, and are only analogues of those on a surface. The reaction was listed by rule, so the same pair may react faster in another way, and its molecules may never have been made. Each is taken as a monomer, though some, such as BH3 and many of Al's, dimerise. Formulas show which atoms are joined, and no multiple bonds.", "method": {"program": "PySCF 2.15.1, in Gaussian basis sets with density fitting. Elements beyond Kr have scalar-relativistic core potentials, and lighter ones no relativity.", "search": "The learned potential OrbMol-v2 searched each molecule's shapes, conformers and spins. It sought the path from random guesses with the bonds half made, and by drawing the free molecules together, and followed each saddle down on both sides. Isomers of one complex are taken to interconvert freely.", "structures": "The lowest few forms of each molecule and the lowest path's saddles were relaxed in ωB97X-D3(BJ), in def2-TZVP with def2-SVP on C and H. So were that path's intermediates, and the reactants' complex and the deepest one where the potential binds them by over 34 kJ/mol, in one whole spin. That functional also gave the harmonic vibrations (by finite differences), the dipoles, the Mayer bond orders and the Hirshfeld charges, whose free atoms are spherical, spin-restricted Hartree–Fock ones.", "energies": "Single points on those structures in def2-TZVPD, with no counterpoise correction. ωB97M-V is the main method, and each molecule has the spin that is lowest in it. Open shells are unrestricted, and so is a singlet saddle, pair's complex or molecule with a partly filled d shell, where ωB97X-D3(BJ) finds that lower. Those states were tested for stability only in that functional, from which the others start. The d⁰ molecules of Cr, Ru and Os were tested too, unless a doubt says otherwise, but are taken as open shells only where all four functionals prefer that by 8 kJ/mol or more, since exact exchange favours it. Other singlet molecules are restricted and untested. r²SCAN has no exact exchange, and usually puts barriers too low. Spin–orbit coupling is left out, but for the levels of free O, OH and halogen atoms, which are from separate first-order PBE0 runs in our DFT code.", "CCSD(T)": "On restricted Hartree–Fock orbitals with a frozen core, in def2-TZVPP, plus MP2's change on going to def2-QZVPP. It isn't extrapolated to a complete basis. Transition metals' outer s and p shells, and the d shells of Ga to Br and In to I, are correlated in these valence bases with no counterpoise correction, which overbinds their saddles and complexes (by up to 26 kJ/mol, or 39%, in a few tests in MP2).", "thermal_terms": "Ideal gases at 1 bar, of rigid rotors with unscaled harmonic vibrations, each in one conformer. The entropy of modes under about 100 cm⁻¹ is damped by Grimme's formula. All the methods share these terms.", "rates": "Transition-state theory from the free reactants over each saddle, with Eckart's tunnelling. That is in series with their meeting, as hard spheres 5 Å across, and with the products' parting, by detailed balance with such a meeting (or for a single product, with its falling apart at kT/h). They're forward rates, in the limit of high pressure, with any complex in a steady state. An error of 10 kJ/mol changes one eightfold at 300 °C. The shared entropies' error can be tenfold too, and isn't in the spread."}, "known_errors": ["Against measurements on small molecules, ωB97M-V missed three of our five marks. Its reaction enthalpies are off by 7 kJ/mol on average (8%) in 27 cases with no transition metal, which passed, and by 20 (24%) in 14 with one, which missed. Its 16 rates of abstraction are off threefold on average, which passed. Its 12 other rates are off twentyfold, and their changes between like cases by 106%, which missed. The worst are its only two of transition metals: Ti(NMe2)4 with NH3 is ten million times too slow, for no known reason, and Fe(CO)4 with H2, which changes spin, 20,000 times too fast. Its 20 activation energies are off by 7 kJ/mol (42%), which missed. In that order CCSD(T), which lacks that Ti case, is off by 6%, 16%, elevenfold, eightfold and 21%. Four more cases have no calculated rate. Nearly all the rates are of silanes and germanes, and none is of Mo, W, Ru, Rh or Ir, nor of an exchange between centres, a silylation, an addition to an oxo or a transfer of O.", "In 47 random cases with a rate, most of them small, a separate search from other random starts gave one over ten times higher in 1 (2%), by 300,000 times, and over ten times lower in 2.", "DFT refines only the potential's lowest saddle for a stage, unless that fails. "], "molecules": {"In(C2H5)2F": {"spin": "singlet", "reacting_bonds": ["In–F 1.99 Å, order 0.76"], "charges_e": ["In +0.65"], "dipole_D": 3.63, "symmetry_number": 2}, "Zn(C2H5)2": {"spin": "singlet", "reacting_bonds": ["Zn–C 1.96 Å, order 0.97"], "charges_e": ["Zn +0.48"], "dipole_D": 0.13, "symmetry_number": 2}, "In(C2H5)3": {"spin": "singlet", "reacting_bonds": ["In–C 2.16 Å, order 0.98"], "charges_e": ["In +0.57"], "dipole_D": 0.01, "symmetry_number": 3}, "Zn(C2H5)F": {"spin": "singlet", "reacting_bonds": ["Zn–F 1.76 Å, order 0.79"], "charges_e": ["Zn +0.56"], "dipole_D": 2.9, "symmetry_number": 1}}, "reaction_enthalpy_at_298_K_kJ_mol": {"ωB97M-V": 6.7, "PW6B95-D3(BJ)": 10.0, "PBE0-D3(BJ)": 7.8, "r²SCAN-D4": 13.4, "CCSD(T)": 9.7, "range": "6.7 kJ/mol, 70% of their mean size", "signs": "agree"}, "of_which_zero_point_kJ_mol": -1.1, "reaction_entropy_at_298_K_J_mol_K": -12.0, "ωB97M-V_reaction_free_energy_at_1_bar_kJ_mol": {"100 °C": 11.3, "200 °C": 12.6, "300 °C": 13.9, "400 °C": 15.2}, "paths": [{"whole_spin": "singlet", "tries": 148, "path": "The lowest found. A lower one may exist.", "stages": [{"saddle_between": "an intermediate with both the old and the new bonds and the products' complex, by descents in DFT", "imaginary_mode_cm-1": "36i", "enthalpy_over_the_free_reactants_at_298_K_kJ_mol": {"ωB97M-V": -59.7, "PW6B95-D3(BJ)": -57.1, "PBE0-D3(BJ)": -52.4, "r²SCAN-D4": -56.7, "range": "7.3 kJ/mol, 13% of their mean size", "signs": "agree"}, "of_which_zero_point_kJ_mol": 2.7, "entropy_at_298_K_J_mol_K": -200.9, "parting": ["In–F 2.29 Å, order 0.16", "Zn–C 2.77 Å, order 0.12"], "forming": ["In–C 2.21 Å, order 0.86", "Zn–F 1.86 Å, order 0.60"], "charge_on_the_first_reactants_atoms_e": -0.17, "structure_Å": "In 0.00 0.00 0.00; C 1.98 -0.70 -0.39; H 2.33 -1.29 0.48; H 1.94 -1.41 -1.23; C 2.96 0.44 -0.70; H 3.03 1.15 0.15; H 2.64 1.02 -1.58; H 3.98 0.07 -0.90; C -1.80 -1.26 -0.17; H -2.77 -0.75 0.00; H -1.73 -1.95 0.68; C -1.84 -2.04 -1.49; H -2.71 -2.73 -1.55; H -1.90 -1.36 -2.36; H -0.93 -2.64 -1.63; F -0.74 1.13 -1.85; Zn -2.27 1.40 -0.82; C -0.45 1.77 1.23; H -0.86 2.64 0.67; H 0.53 2.14 1.58; C -1.35 1.44 2.43; H -0.92 0.64 3.05; H -2.35 1.09 2.11; H -1.51 2.31 3.10; C -4.03 2.03 -0.28; H -3.87 2.84 0.46; H -4.50 2.52 -1.15; C -4.96 0.96 0.30; H -4.53 0.48 1.20; H -5.15 0.15 -0.42; H -5.93 1.38 0.59"}], "lowest_complexes_found": [{"what": "an intermediate with both the old and the new bonds", "enthalpy_over_the_free_reactants_at_298_K_kJ_mol": {"ωB97M-V": -79.9, "PW6B95-D3(BJ)": -76.6, "PBE0-D3(BJ)": -73.3, "r²SCAN-D4": -80.7, "range": "7.4 kJ/mol, 10% of their mean size", "signs": "agree"}, "entropy_at_298_K_J_mol_K": -199.0, "parting": ["In–F 2.13 Å, order 0.30", "Zn–C 2.11 Å, order 0.75"], "forming": ["In–C 2.48 Å, order 0.24", "Zn–F 2.01 Å, order 0.41"], "charge_on_the_first_reactants_atoms_e": -0.06}]}], "rates": {"°C": [100, 200, 300, 400], "log10_rate_constant_cm3_per_molecule_and_s": {"ωB97M-V": [-11.2, -11.0, -11.4, -12.0], "PW6B95-D3(BJ)": [-11.6, -11.4, -11.7, -12.2], "PBE0-D3(BJ)": [-11.3, -11.4, -12.0, -12.6], "r²SCAN-D4": [-12.1, -11.7, -11.8, -12.3], "range": [0.9, 0.7, 0.6, 0.6]}, "ωB97M-V_log10_chance_per_collision": [-1.6, -1.5, -1.9, -2.6], "ωB97M-V_limited_at_300_°C_by": "a saddle", "ωB97M-V_tunnelling_factor_at_the_highest_saddle": [1.0, 1.0, 1.0, 1.0]}, "doubts": ["Some of these results are doubtful; see the notes after them."], "notes_on_the_results": {"doubts": ["In DFT the singlet path stops at an intermediate, and the rest of the way wasn't followed, so a higher saddle may have been missed.", "Its highest saddle lies below the free reactants in electronic energy, where transition-state theory overstates the rate. No barrier was sought on the way into the complex before it."]}, "run_times": ["search over shapes, conformers and spins, with the learned potential OrbMol-v2, 4 runs (9 to 22 atoms): 17 to 55 s each on 4 vCPUs (AMD EPYC).", "ωB97X-D3(BJ) relaxations and vibrations, and single points in four functionals, in PySCF, 3 runs (15 to 22 atoms): 303 to 1,519 s each on 8 vCPUs (AMD EPYC).", "ωB97X-D3(BJ) relaxations and vibrations, and single points in four functionals, in PySCF (9 atoms): 162 s on 4 vCPUs (AMD EPYC).", "search for a reaction's path, with the learned potential OrbMol-v2 (31 atoms): 2,167 s on 16 vCPUs (AMD EPYC).", "ωB97X-D3(BJ) saddle search and vibrations, and single points in four functionals, in PySCF (31 atoms): 8,595 s on 16 vCPUs (AMD EPYC).", "ωB97X-D3(BJ) relaxation of a complex, its vibrations, and single points in four functionals, in PySCF, 2 runs (31 atoms): 2,862 to 3,702 s each on 16 vCPUs (AMD EPYC).", "CCSD(T) in a triple-zeta basis, and MP2 in that and a quadruple-zeta one, in PySCF, 2 runs (15 to 16 atoms): 1,568 to 2,296 s each on 16 vCPUs (AMD EPYC).", "CCSD(T) in a triple-zeta basis, and MP2 in that and a quadruple-zeta one, in PySCF (22 atoms): 4,580 s on 32 vCPUs (AMD EPYC).", "CCSD(T) in a triple-zeta basis, and MP2 in that and a quadruple-zeta one, in PySCF (9 atoms): 430 s on 8 vCPUs (AMD EPYC)."]}